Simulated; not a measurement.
{"fragment": "H", "formula": "H", "covered_by": "Si*, about 15.6 a nm²", "face": "NbSi₂(10-12)", "about": "Part of a network of reactions for the thermal atomic layer deposition of NbSi2 on itself. The slab was cut from the crystal at rev-vdW-DF2's lattice (a = 4.810, c = 6.607 Å), and is 7.6 Å thick, with its lowest 52% of atoms held and Si outermost. In rev-vdW-DF2 it had the lowest surface energy, by only 1 to 3%, of 24 endings of 6 low-index faces that aren't polar, each in its smallest cell, at chemical potentials midway between those of the film's equilibria with its two neighbouring solids. In rev-vdW-DF2's tests of this slab with Cl, CO and an adatom, a finer k-mesh than the energies' moved an energy of adsorption by up to 0.006 eV (0.5%), a wider cell (where the site was the same) by 0.01 eV (1.0%), and more held layers by 0.03 eV (2.5%), where the percentages are of those energies' mean size.", "method": "Plane-wave PAW DFT. rev-vdW-DF2 made the structures and vibrations, from starts that learned potentials proposed, and r²SCAN+rVV10, optB88-vdW and RPBE are single points on those structures. optB88-vdW is close kin to rev-vdW-DF2, so their agreement shows little. RPBE has no dispersion, so it binds large fragments too weakly, to the slab and to each other. A star marks what is adsorbed. Energies are electronic, with no zero-point energy unless they say so. PET-MAD ran with D3 dispersion.", "no_result": "In DFT no start left it on the surface with the layer and the slab whole, and with no bond to a spectator that would count here as another species. That doesn't show that it can't bind.", "run_times": ["a search for a fragment's layers with the learned potential PET-MAD (120 atoms): 4,608 s on 16 vCPUs (AMD EPYC).", "anneals by molecular dynamics, and relaxations with a learned potential, and not DFT (111 atoms): 106 s on one shared H100.", "relaxations with a learned potential, and not DFT, 2 runs (111 to 112 atoms): 2 to 3 s each on one shared H100.", "rev-vdW-DF2 relaxation of a slab, 10 runs (111 to 112 atoms): 88 to 399 s each on 16 vCPUs (AMD EPYC, Intel Xeon).", "rev-vdW-DF2 single point on a slab, with a search for lower electronic states, 2 runs (111 atoms): 44 to 217 s each on 16 vCPUs (AMD EPYC, Intel Xeon).", "a search for a fragment's poses with the learned potential PET-MAD (112 atoms): 231 s on 16 vCPUs (AMD EPYC).", "r²SCAN+rVV10 single point on a slab, with a search for lower electronic states (111 atoms): 206 s on 16 vCPUs (AMD EPYC).", "optB88-vdW single point on a slab, with a search for lower electronic states (111 atoms): 43 s on 16 vCPUs (AMD EPYC).", "RPBE single point on a slab, with a search for lower electronic states (111 atoms): 38 s on 16 vCPUs (AMD EPYC)."]}